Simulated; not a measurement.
{"material": "Fm-3m Ir(111) on Cmc2₁ Zn₂PN₃(100)", "family": "metals on semiconductors and insulators", "design": {"substrate": "Zn2PN3", "film": "Ir", "fit": 1}, "method": "One abrupt interface between two stoichiometric slabs in vacuum, at 0 K, with the film strained to the substrate. Indices are on the axes of each space group's standard setting. Each crystal was relaxed beforehand in r²SCAN+rVV10 in VASP. The learned potential PET-MAD ranked its faces and endings, and with D3 chose the arrangement, and but for magnetic metals and some other magnets set the film's thinning and inner displacements and each slab's far face, which DFT holds as they are. r²SCAN+rVV10 in our DFT code (PAW, 480 eV, dipole correction) relaxed up to 6 Å on each side of the interface, and the same atoms of each slab alone, for up to three pairs of endings. The values are those of the pair with the highest work of separation less the cost of its two cuts, which is the potential's less what the bare slabs gain in DFT. Band edges are those of the unstrained bulk crystals in HSE06, plus any spin–orbit shift from r²SCAN in VASP, lined up by the atoms' potentials in each slab's middle, and followed to the interface along any field there.", "check_against_measurements": {"summary": "The barriers were compared with published measurements on 249 pairs, whatever face was measured and with a pair's two barriers related by its measured gap, and were 0.45 eV off for electrons and 0.53 for holes (root mean square), with the largest misses on wide gaps. Their differences between two substrates under one metal beat predicting none, though for electrons only narrowly without the gaps of over 5 eV, but those between two metals on one substrate didn't: they were 0.44 eV off against 0.38, though 70% of those measured at 0.2 eV or more had the right sign. The works were compared with those of 62 pairs, mostly from liquid drops on ceramics or glass and then raised by 28% (the median by which the solid metals' calculated surface energies exceed their liquids' measured surface tensions), and were 0.76 J/m² too high on average, most of all on nitrides, SiC and diamond, and their differences were worse than predicting none (1.04 against 0.54 J/m²). The dipole is unchecked. Where two metals' barriers were calculated to differ by 0.65 eV or more, the measured difference was typically a third of that, so a ranking of metals is the calculation's, and may not hold in real contacts. The 25 electron barriers that were calculated at 0.6 eV or less, with 1.5 eV or more for holes, were 0.5 eV too low on average. About a fifth of the library was added after this comparison: most of its magnets, ordered alloys and semimetals, every crystal of over 24 atoms, and those with Pr, Nd or a noble gas. Eleven electron barriers with those metals, seven of them Cr's, were then 0.77 eV off, or 0.43 without Cr on BN, which was 2.2 eV too low. Three more were stopped unfinished.", "properties": {"electron barrier": {"bar": "missed, with an error in a change of substrate of 0.63 eV, against a bar of 0.40 and 1.31 for predicting no change", "least_change_taken_as_resolved": "0.65 eV"}, "hole barrier": {"bar": "missed, with an error in a change of substrate of 0.80 eV, against a bar of 0.40 and 1.71 for predicting no change", "least_change_taken_as_resolved": "0.8 eV"}}, "failed": {"a barrier's change between two metals on one substrate": "an error of 0.44 eV, against a bar of 0.40 and 0.38 for predicting no change", "work of separation": "an error in a change of 1.04 J/m², against a bar of 0.45 and 0.54 for predicting no change"}}, "known_limit": "Against measurements of liquid metals on crystals with a gap, this method's works of separation did worse than predicting no change. They are those of ideal, clean faces, and can be many times the measured ones, above all on diamond, SiC and nitrides.", "warnings": ["Nothing tests how far the two crystals would react in time, or whether this interface could be grown. Other faces, endings or oxygen contents can give very different values."], "substrate": {"formula": "Zn2PN3", "space_group": "Cmc2_1", "lattice_lengths_A": [9.309, 5.438, 4.92], "face": "(100)", "cells_in_the_ending": 1, "outer_planes_before_relaxing": "Zn₂N₂, P₂N₂ at 1.5 Å, Zn₂N₂ at 3.0 Å", "on_the_relaxed_bare_face": "each element's outermost atom lies at a depth of 0.0 Å for N, 0.1 Å for Zn and 1.3 Å for P", "hse06_gap_eV": 4.21, "r2scan_rvv10_gap_without_spin_orbit_coupling_eV": 3.13, "spin_orbit_coupling_included": true, "bare_ionisation_energy_eV": 6.09, "bare_electron_affinity_eV": 1.88}, "film": {"formula": "Ir", "space_group": "Fm-3m", "lattice_lengths_A": [3.833, 3.833, 3.833], "face": "(111)", "cells_in_the_ending": 1, "outer_planes_before_relaxing": "Ir, Ir at 2.2 Å", "note": "The lattice lengths are the unstrained crystal's, and the bare levels the strained film's.", "bare_work_function_eV": 5.57}, "fit": "4 cells of Ir(111) on 1 of Zn₂PN₃(100), with [1-21] along [001], in 26.8 Å² and 72 atoms; the film is strained by +4.8% and +0.3% in the plane and −1.1% along its normal", "values": {"electron_barrier_eV": 2.32, "hole_barrier_eV": 1.9, "work_of_separation_J_per_m2": 2.32, "shortest_distance_across_A": 2.2, "interface_dipole_eV": 1.38}, "standard_errors": {}, "definitions": {"electron_barrier_eV": "The substrate's conduction edge less the Fermi level.", "hole_barrier_eV": "The Fermi level less the substrate's valence edge.", "work_of_separation_J_per_m2": "The energy to part the interface into two relaxed slabs, with the film still strained.", "shortest_distance_across_A": "The shortest distance between an atom of the substrate and one of the film.", "interface_dipole_eV": "How far joining raises the film's levels against the substrate's, from where a common vacuum level puts them."}, "search": ["the learned potential PET-MAD, with D3's dispersion, relaxed 32 placings, and has a work of separation of 2.26 J/m² for this one", "Zn₂PN₃ ends, before relaxing and in one cell of its face, in Zn₂N₂, P₂N₂ at 1.5 Å, Zn₂N₂ at 3.0 Å"], "other_endings": [], "bonding": "shortest distance across 2.20 Å (Ir–N, the film's atom first); contacts within 1.17 times their covalent radii and 0.7 Å of both atoms' shortest: Ir–N 7.5 per nm² at 2.20 Å, Ir–Zn 15.0 per nm² at 2.50–2.70 Å", "structure": {"cell_A": [[4.92, 0.0, 0.0], [0.0, 5.438, 0.0], [0.0, 0.0, 43.2]], "symbols": "Zn Zn N N P P N N N N Zn Zn Zn Zn N N P P N N N N Zn Zn Zn Zn N N P P N N N N Zn Zn Zn Zn N N P P N N N N Zn Zn Ir Ir Ir Ir Ir Ir Ir Ir Ir Ir Ir Ir Ir Ir Ir Ir Ir Ir Ir Ir Ir Ir Ir Ir", "substrate_atoms": 48, "positions_from_the_learned_potential_A": [[2.55, 3.49, 6.8], [0.09, 1.95, 6.8], [4.45, 3.79, 6.72], [1.99, 1.64, 6.71], [2.39, 0.88, 8.06], [4.85, 4.56, 8.07], [4.11, 0.65, 8.08], [1.65, 4.79, 8.09], [2.0, 1.65, 9.44], [4.46, 3.79, 9.44], [0.0, 1.85, 9.67], [2.47, 3.58, 9.67], [2.46, 0.87, 11.22], [4.92, 4.57, 11.22], [4.45, 1.07, 11.42], [1.99, 4.37, 11.42], [2.4, 3.59, 12.76], [4.86, 1.85, 12.76], [4.1, 3.36, 12.76], [1.64, 2.08, 12.76], [1.99, 4.37, 14.11], [4.45, 1.07, 14.11], [4.92, 4.57, 14.3], [2.46, 0.87, 14.3], [2.46, 3.58, 15.88], [4.92, 1.85, 15.88], [4.45, 3.79, 16.07], [1.99, 1.65, 16.07], [2.4, 0.87, 17.42], [4.86, 4.57, 17.42], [4.1, 0.64, 17.42], [1.64, 4.79, 17.42], [1.98, 1.66, 18.76], [4.44, 3.78, 18.76], [4.91, 1.85, 18.95], [2.45, 3.59, 18.95], [2.45, 0.87, 20.52], [4.91, 4.57, 20.52], [4.44, 1.05, 20.72], [1.98, 4.38, 20.72], [2.39, 3.61, 22.07], [4.85, 1.83, 22.07], [4.08, 3.34, 22.05], [1.62, 2.1, 22.05], [1.96, 4.47, 23.35], [4.42, 0.97, 23.36], [4.9, 4.49, 23.53], [2.44, 0.95, 23.53], [3.68, 4.76, 36.49], [2.83, 3.4, 34.36], [4.46, 3.4, 32.18], [3.64, 4.77, 29.97], [2.77, 3.41, 27.84], [4.38, 3.39, 25.73], [3.68, 2.04, 36.49], [2.83, 0.68, 34.36], [4.46, 0.68, 32.18], [3.62, 2.04, 29.97], [2.82, 0.65, 27.76], [4.46, 0.76, 25.55], [1.22, 0.68, 36.49], [0.37, 4.76, 34.36], [2.0, 4.76, 32.18], [1.18, 0.67, 29.97], [0.36, 4.79, 27.76], [2.0, 4.68, 25.55], [1.22, 3.4, 36.49], [0.37, 2.04, 34.36], [2.0, 2.04, 32.18], [1.16, 3.4, 29.97], [0.31, 2.03, 27.84], [1.93, 2.05, 25.73]], "relaxed_positions_A": [[2.55, 3.49, 6.8], [0.09, 1.95, 6.8], [4.45, 3.79, 6.72], [1.99, 1.64, 6.71], [2.39, 0.88, 8.06], [4.85, 4.56, 8.07], [4.11, 0.65, 8.08], [1.65, 4.79, 8.09], [2.0, 1.65, 9.44], [4.46, 3.79, 9.44], [0.0, 1.85, 9.67], [2.47, 3.58, 9.67], [2.46, 0.87, 11.22], [4.92, 4.57, 11.22], [4.45, 1.07, 11.42], [1.99, 4.37, 11.42], [2.4, 3.59, 12.76], [4.86, 1.85, 12.76], [4.1, 3.36, 12.76], [1.64, 2.08, 12.76], [1.99, 4.37, 14.11], [4.45, 1.07, 14.11], [4.92, 4.57, 14.3], [2.46, 0.87, 14.3], [2.46, 3.58, 15.88], [4.92, 1.85, 15.88], [4.45, 3.79, 16.07], [1.99, 1.65, 16.07], [2.4, 0.87, 17.42], [4.86, 4.57, 17.42], [4.1, 0.64, 17.42], [1.64, 4.79, 17.42], [1.98, 1.66, 18.76], [4.44, 3.78, 18.76], [4.91, 1.85, 18.95], [2.45, 3.59, 18.95], [2.44, 0.87, 20.53], [4.9, 4.57, 20.53], [4.43, 1.06, 20.72], [1.97, 4.38, 20.72], [2.37, 3.61, 22.08], [4.83, 1.83, 22.08], [4.06, 3.34, 22.06], [1.6, 2.1, 22.06], [1.94, 4.48, 23.36], [4.4, 0.96, 23.36], [4.88, 4.48, 23.52], [2.42, 0.96, 23.52], [3.74, 4.76, 36.47], [2.89, 3.4, 34.35], [4.52, 3.4, 32.17], [3.68, 4.77, 29.97], [2.83, 3.41, 27.82], [4.44, 3.39, 25.73], [3.74, 2.04, 36.47], [2.89, 0.68, 34.35], [4.52, 0.68, 32.17], [3.68, 2.04, 29.98], [2.85, 0.66, 27.76], [4.49, 0.77, 25.55], [1.28, 0.68, 36.47], [0.43, 4.76, 34.35], [2.06, 4.76, 32.17], [1.22, 0.67, 29.97], [0.39, 4.78, 27.76], [2.03, 4.67, 25.55], [1.28, 3.4, 36.47], [0.43, 2.04, 34.35], [2.06, 2.04, 32.17], [1.22, 3.4, 29.98], [0.37, 2.03, 27.82], [1.98, 2.05, 25.73]], "largest_force_eV_per_A": 0.039}, "run_times": ["structure search with the learned potential PET-MAD and D3 (72 atoms): 181 s on 16 vCPUs (AMD EPYC).", "r²SCAN+rVV10 potentials and edges of a bulk crystal in our DFT code (12 atoms): 5 s on 16 vCPUs (AMD EPYC).", "HSE06 band edges of a bulk crystal in our DFT code (12 atoms): 9 s on 16 vCPUs (AMD EPYC).", "r²SCAN+rVV10 relaxation of a slab in our DFT code, 3 runs (24 to 72 atoms): 30 to 154 s each on 16 vCPUs (AMD EPYC).", "r²SCAN+rVV10 single point of a slab in our DFT code, 3 runs (24 to 72 atoms): 33 to 160 s each on 16 vCPUs (AMD EPYC)."]}